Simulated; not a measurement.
{"material": "P-43m Cu₃VSe₄(110) on R3m BaTiO₃(11-20)", "family": "junctions of semiconductors and insulators", "design": {"substrate": "BaTiO3 R3m", "film": "Cu3VSe4", "fit": 1}, "method": "One abrupt interface between two stoichiometric slabs in vacuum, at 0 K, with the film strained to the substrate. Indices are on the axes of each space group's standard setting. Each crystal was relaxed beforehand in r²SCAN+rVV10 in VASP. The learned potential PET-MAD ranked its faces and endings, and with D3 chose the arrangement, and but for magnetic metals and some other magnets set the film's thinning and inner displacements and each slab's far face, which DFT holds as they are. r²SCAN+rVV10 in our DFT code (PAW, 480 eV, dipole correction) relaxed up to 6 Å on each side of the interface, and the same atoms of each slab alone, for up to three pairs of endings. The values are those of the pair with the highest work of separation less the cost of its two cuts, which is the potential's less what the bare slabs gain in DFT. That pair's bare film is then compared, by its shape, with a table, made once beforehand, of the substrates that this library's calculations relaxed for the same cut of its face. Here the most like of them lies clearly above the lowest in a cell that tiles this one, of those with no more paired anions. So the film is also started from that lowest slab, strained to fit, and relaxed and run in the same way as the search's. It ends 0.15 J/m² lower, so the work of separation, the film's bare levels and the dipole are that film's. The field that carries the film's band edges to the interface in the joined cell is still fitted with the search's own film. Band edges are those of the unstrained bulk crystals in HSE06, plus any spin–orbit shift, lined up by the atoms' potentials in each slab's middle, and followed to the interface along any field there. The spin–orbit shifts of BaTiO₃ and Cu₃VSe₄ are from r²SCAN in VASP.", "check_against_measurements": {"summary": "The valence offsets were compared with published measurements on 103 pairs, whatever face was measured, and the conduction offsets on 40, many of them derived from measured gaps. They were 0.91 and 0.93 eV off (root mean square). Half of the valence offsets were within 0.38 eV, but 19 missed by over 1 eV, and the worst by 3.9 eV. Sorted afterwards, those with a face that is said to be made neutral by a partly filled plane, or with a warning of a field, did no better than predicting no change, and those with a gap of over 6 eV were about 1.2 eV off. The work and the dipole are unchecked. About a fifth of the library was added after this comparison: most of its magnets, ordered alloys and semimetals, every crystal of over 24 atoms, and those with Pr, Nd or a noble gas.", "properties": {"valence offset": {"bar": "missed, with a mean error in a change of 0.92 eV, against a bar of 0.35 and 1.76 for predicting no change", "least_change_taken_as_resolved": "0.95 eV"}, "conduction offset": {"bar": "missed, with a mean error in a change of 0.70 eV, against a bar of 0.35 and 1.42 for predicting no change", "least_change_taken_as_resolved": "0.95 eV"}}}, "warnings": ["Nothing tests how far the two crystals would react in time, or whether this interface could be grown. Other faces, endings or oxygen contents can give very different values."], "caution": "Some of these results are doubtful; see the notes after them.", "substrate": {"formula": "BaTiO3", "space_group": "R3m", "lattice_lengths_A": [5.654, 5.654, 6.944], "face": "(11-20)", "cells_in_the_ending": 1, "outer_planes_before_relaxing": "O, BaTiO at 1.4 Å, O₂ at 2.8 Å (the cut goes through a plane of O₂, and leaves it partly filled, with O)", "on_the_relaxed_bare_face": "each element's outermost atom lies at a depth of 0.0 Å for O, 1.0 Å for Ba and 1.2 Å for Ti", "hse06_gap_eV": 3.67, "r2scan_rvv10_gap_without_spin_orbit_coupling_eV": 2.6, "spin_orbit_coupling_included": true, "bare_ionisation_energy_eV": 7.02, "bare_electron_affinity_eV": 3.35}, "film": {"formula": "Cu3VSe4", "space_group": "P-43m", "lattice_lengths_A": [5.546, 5.546, 5.546], "face": "(110)", "cells_in_the_ending": 1, "outer_planes_before_relaxing": "CuSe, CuVSe₂ at 2.0 Å (the cut goes through a plane of Cu₂Se₂, and leaves it partly filled, with CuSe)", "on_the_relaxed_bare_face": "each element's outermost atom lies at a depth of 0.0 Å for Se, 1.8 Å for V and 1.8 Å for Cu", "note": "The lattice lengths are the unstrained crystal's, and the bare levels the strained film's.", "hse06_gap_eV": 1.7, "r2scan_rvv10_gap_without_spin_orbit_coupling_eV": 0.99, "spin_orbit_coupling_included": true, "bare_ionisation_energy_eV": 6.66, "bare_electron_affinity_eV": 4.97}, "fit": "1 cell of Cu₃VSe₄(110) on 2 of BaTiO₃(11-20), with [001] along [1-102], in 45.3 Å² and 118 atoms; the film is strained by +2.2% and +1.9% in the plane and −1.4% along its normal", "values": {"valence_offset_eV": 2.17, "conduction_offset_eV": 0.2, "work_of_separation_J_per_m2": 0.7, "shortest_distance_across_A": 1.91, "interface_dipole_eV": 1.82, "alignment": "staggered (type II), with the lower conduction edge in BaTiO₃ and the higher valence edge in Cu₃VSe₄"}, "standard_errors": {}, "definitions": {"valence_offset_eV": "The film's valence edge less the substrate's.", "conduction_offset_eV": "The film's conduction edge less the substrate's.", "work_of_separation_J_per_m2": "The energy to part the interface into two relaxed slabs, with the film still strained.", "shortest_distance_across_A": "The shortest distance between an atom of the substrate and one of the film.", "interface_dipole_eV": "How far joining raises the film's levels against the substrate's, from where a common vacuum level puts them."}, "search": ["the learned potential PET-MAD, with D3's dispersion, relaxed 32 placings, and has a work of separation of 0.89 J/m² for this one, against its own bare slabs", "BaTiO₃ ends, before relaxing and in one cell of its face, in O, BaTiO at 1.4 Å, O₂ at 2.8 Å (the cut goes through a plane of O₂, and leaves it partly filled, with O)", "Cu₃VSe₄ ends, before relaxing and in one cell of its face, in CuSe, CuVSe₂ at 2.0 Å (the cut goes through a plane of Cu₂Se₂, and leaves it partly filled, with CuSe)"], "other_endings": [], "bonding": "shortest distance across 1.91 Å (Cu–O, the film's atom first); contacts within 1.17 times their covalent radii and 0.7 Å of both atoms' shortest: Cu–O 2.2 per nm² at 1.91 Å, Se–Ti 2.2 per nm² at 3.03 Å, Se–Ba 2.2 per nm² at 3.30 Å", "structure": {"cell_A": [[0.015, 5.664, 0.0], [-8.003, 0.0, 0.0], [0.0, 0.0, 57.6]], "symbols": "O Ba Ti O O O Ba Ti O O O Ba Ti O O O Ba Ti O O O Ba Ti O O O Ba Ti O O O Ba Ti O O O Ba Ti O O O Ba Ti O O O Ba Ti O O O Ba Ti O O O Ba Ti O O O Ba Ti O O O Ba Ti O O Cu Se Cu V Se Se Se Cu Cu Se Cu V Se Se Se Cu Cu Se Cu V Se Se Se Cu Cu Se Cu V Se Se Se Cu Cu Se Cu V Se Se Se Cu Cu Se Cu V Se Se Se Cu", "substrate_atoms": 70, "positions_from_the_learned_potential_A": [[-2.03, 4.23, 6.97], [-0.0, 5.64, 8.0], [-2.0, 3.03, 8.23], [-0.04, 2.67, 8.15], [-2.03, 4.16, 9.64], [-2.04, 1.24, 9.49], [0.0, 2.82, 11.0], [-1.94, 0.08, 10.94], [-0.06, 5.61, 10.95], [-2.04, 1.34, 12.37], [-2.03, 4.17, 12.4], [0.01, 5.66, 13.8], [-1.95, 2.89, 13.8], [-0.06, 2.77, 13.8], [-2.03, 4.17, 15.19], [-2.04, 1.34, 15.23], [0.0, 2.83, 16.62], [-1.96, 0.05, 16.62], [-0.05, 5.6, 16.62], [-2.04, 1.34, 18.02], [-2.03, 4.17, 18.05], [0.01, 5.66, 19.45], [-1.95, 2.89, 19.45], [-0.06, 2.77, 19.45], [-2.02, 4.16, 20.85], [-2.04, 1.34, 20.92], [-7.99, 2.81, 22.23], [-1.97, 0.07, 22.29], [-0.09, 5.6, 22.34], [-2.08, 1.26, 23.8], [-2.08, 4.2, 23.7], [-0.03, 5.63, 25.14], [-2.08, 2.93, 24.95], [-7.99, 2.67, 24.94], [-1.83, 3.89, 26.46], [-6.03, 4.23, 6.97], [-4.01, 5.64, 8.0], [-6.0, 3.03, 8.23], [-4.04, 2.67, 8.15], [-6.03, 4.16, 9.64], [-6.05, 1.24, 9.49], [-4.0, 2.82, 11.0], [-5.95, 0.08, 10.94], [-4.06, 5.61, 10.95], [-6.04, 1.34, 12.37], [-6.03, 4.17, 12.4], [-3.99, 5.66, 13.8], [-5.96, 2.89, 13.8], [-4.06, 2.77, 13.8], [-6.03, 4.17, 15.19], [-6.04, 1.34, 15.23], [-4.0, 2.83, 16.62], [-5.96, 0.05, 16.62], [-4.05, 5.6, 16.62], [-6.04, 1.34, 18.02], [-6.03, 4.17, 18.05], [-3.99, 5.66, 19.45], [-5.96, 2.89, 19.45], [-4.06, 2.77, 19.45], [-6.04, 4.16, 20.81], [-6.04, 1.33, 20.94], [-4.02, 2.81, 22.24], [-5.9, 0.05, 22.34], [-4.03, 5.58, 22.26], [-5.96, 1.17, 23.81], [-6.0, 4.08, 23.55], [-4.01, 5.61, 25.52], [-6.05, 2.99, 25.03], [-4.01, 2.7, 25.13], [-6.08, 4.3, 26.19], [-4.44, 2.77, 50.19], [-2.46, 1.72, 50.63], [-2.44, 0.26, 48.73], [-2.41, 3.1, 48.72], [-4.4, 4.5, 48.69], [-0.55, 4.42, 48.8], [-2.41, 1.73, 46.82], [-0.42, 3.09, 46.82], [-4.43, 3.04, 46.79], [-6.44, 1.72, 46.78], [-6.44, 0.26, 44.87], [-6.44, 3.09, 44.87], [-0.34, 4.46, 44.87], [-4.52, 4.46, 44.87], [-6.44, 1.72, 42.96], [-4.44, 3.06, 42.94], [-0.44, 3.06, 42.94], [-2.44, 1.72, 42.91], [-2.44, 0.26, 41.0], [-2.43, 3.09, 41.0], [-4.34, 4.46, 41.0], [-0.52, 4.46, 41.0], [-2.44, 1.72, 39.1], [-0.44, 3.06, 39.07], [-4.44, 3.06, 39.07], [-6.44, 1.72, 39.05], [-6.44, 0.26, 37.14], [-6.44, 3.09, 37.14], [-0.34, 4.46, 37.14], [-4.52, 4.46, 37.14], [-6.44, 1.72, 35.23], [-4.44, 3.06, 35.2], [-0.44, 3.06, 35.2], [-2.44, 1.72, 35.18], [-2.44, 0.26, 33.27], [-2.43, 3.09, 33.27], [-4.34, 4.46, 33.27], [-0.52, 4.46, 33.27], [-2.43, 1.72, 31.37], [-0.41, 3.01, 31.38], [-4.41, 3.09, 31.3], [-6.39, 1.72, 31.37], [-6.38, 0.17, 29.53], [-6.45, 3.05, 29.44], [-0.32, 4.45, 29.48], [-4.54, 4.32, 29.27], [-6.57, 1.59, 27.61], [-0.36, 3.17, 27.48]], "relaxed_positions_A": [[-2.03, 4.23, 6.97], [-0.0, 5.64, 8.0], [-2.0, 3.03, 8.23], [-0.04, 2.67, 8.15], [-2.03, 4.16, 9.64], [-2.04, 1.24, 9.49], [0.0, 2.82, 11.0], [-1.94, 0.08, 10.94], [-0.06, 5.61, 10.95], [-2.04, 1.34, 12.37], [-2.03, 4.17, 12.4], [0.01, 5.66, 13.8], [-1.95, 2.89, 13.8], [-0.06, 2.77, 13.8], [-2.03, 4.17, 15.19], [-2.04, 1.34, 15.23], [0.0, 2.83, 16.62], [-1.96, 0.05, 16.62], [-0.05, 5.6, 16.62], [-2.04, 1.34, 18.02], [-2.03, 4.17, 18.05], [0.01, 5.66, 19.45], [-1.95, 2.89, 19.45], [-0.06, 2.77, 19.45], [-2.02, 4.16, 20.85], [-2.04, 1.35, 20.91], [-7.99, 2.81, 22.23], [-1.97, 0.06, 22.28], [-0.09, 5.6, 22.33], [-2.07, 1.27, 23.78], [-2.08, 4.22, 23.7], [-0.04, 5.63, 25.15], [-2.09, 2.93, 24.94], [-7.97, 2.69, 24.89], [-1.8, 3.85, 26.46], [-6.03, 4.23, 6.97], [-4.01, 5.64, 8.0], [-6.0, 3.03, 8.23], [-4.04, 2.67, 8.15], [-6.03, 4.16, 9.64], [-6.05, 1.24, 9.49], [-4.0, 2.82, 11.0], [-5.95, 0.08, 10.94], [-4.06, 5.61, 10.95], [-6.04, 1.34, 12.37], [-6.03, 4.17, 12.4], [-3.99, 5.66, 13.8], [-5.96, 2.89, 13.8], [-4.06, 2.77, 13.8], [-6.03, 4.17, 15.19], [-6.04, 1.34, 15.23], [-4.0, 2.83, 16.62], [-5.96, 0.05, 16.62], [-4.05, 5.6, 16.62], [-6.04, 1.34, 18.02], [-6.03, 4.17, 18.05], [-3.99, 5.66, 19.45], [-5.96, 2.89, 19.45], [-4.06, 2.77, 19.45], [-6.04, 4.17, 20.8], [-6.04, 1.34, 20.93], [-4.02, 2.8, 22.25], [-5.91, 0.04, 22.33], [-4.03, 5.59, 22.25], [-5.95, 1.16, 23.8], [-5.99, 4.08, 23.52], [-4.01, 5.61, 25.5], [-6.07, 3.0, 25.02], [-4.0, 2.71, 25.12], [-6.06, 4.33, 26.15], [-4.49, 2.76, 50.27], [-2.52, 1.71, 50.71], [-2.5, 0.25, 48.8], [-2.47, 3.1, 48.8], [-4.45, 4.49, 48.76], [-0.61, 4.41, 48.88], [-2.46, 1.72, 46.89], [-0.47, 3.08, 46.9], [-4.49, 3.03, 46.87], [-6.49, 1.71, 46.85], [-6.5, 0.25, 44.95], [-6.49, 3.09, 44.95], [-0.4, 4.45, 44.95], [-4.58, 4.45, 44.95], [-6.5, 1.72, 43.04], [-4.49, 3.05, 43.01], [-0.5, 3.05, 43.01], [-2.5, 1.71, 42.99], [-2.5, 0.25, 41.08], [-2.49, 3.09, 41.08], [-4.4, 4.45, 41.08], [-0.57, 4.45, 41.08], [-2.5, 1.72, 39.17], [-0.49, 3.05, 39.15], [-4.5, 3.05, 39.15], [-6.5, 1.71, 39.12], [-6.5, 0.25, 37.21], [-6.49, 3.09, 37.21], [-0.4, 4.45, 37.21], [-4.58, 4.45, 37.21], [-6.5, 1.72, 35.31], [-4.49, 3.05, 35.28], [-0.5, 3.05, 35.28], [-2.5, 1.71, 35.25], [-2.5, 0.25, 33.35], [-2.49, 3.09, 33.35], [-4.4, 4.45, 33.35], [-0.57, 4.45, 33.35], [-2.48, 1.71, 31.44], [-0.46, 3.0, 31.47], [-4.46, 3.09, 31.37], [-6.44, 1.72, 31.43], [-6.44, 0.21, 29.57], [-6.52, 3.07, 29.51], [-0.38, 4.5, 29.61], [-4.6, 4.34, 29.35], [-6.7, 1.65, 27.65], [-0.48, 3.21, 27.68]], "largest_force_eV_per_A": 0.07}, "notes_on_the_results": {"warnings": ["BaTiO₃'s bare levels, and so the dipole, are those of its partly filled plane, and may be far from a real surface's. So may the line-up, where the crystals hardly bond.", "Cu₃VSe₄'s bare levels, and so the dipole, are those of its partly filled plane, and may be far from a real surface's. So may the line-up, where the crystals hardly bond.", "Alone, the slab of Cu₃VSe₄ has rearranged, moving an atom of Cu by 4.0 Å. Its bare levels are that slab's, and the work is measured against it.", "The joined cell is the search's own, and wasn't started again from the lower bare film, so it may not be the lowest. A lower one would have a higher work, and could have another line-up and dipole.", "The comparison with measurements had each search's own bare slabs and joined cell, so it doesn't test a work that is found this way."]}, "run_times": ["structure search with the learned potential PET-MAD and D3 (118 atoms): 299 s on 16 vCPUs (AMD EPYC).", "r²SCAN+rVV10 potentials and edges of a bulk crystal in our DFT code, 2 runs (5 to 8 atoms): 6 to 8 s each on 16 vCPUs (Intel Xeon).", "HSE06 band edges of a bulk crystal in our DFT code, 2 runs (5 to 8 atoms): 6 to 11 s each on 16 vCPUs (AMD EPYC, Intel Xeon).", "r²SCAN+rVV10 relaxation of a slab in our DFT code, 3 runs (48 to 118 atoms): 44 to 553 s each on 16 vCPUs (AMD EPYC).", "r²SCAN+rVV10 single point of a slab in our DFT code, 3 runs (48 to 118 atoms): 44 to 254 s each on 16 vCPUs (AMD EPYC, Intel Xeon).", "r²SCAN+rVV10 relaxation of the film that starts from the table's slab in our DFT code (48 atoms): 62 s on 16 vCPUs (Intel Xeon).", "r²SCAN+rVV10 single point of the film that starts from the table's slab in our DFT code (48 atoms): 212 s on 16 vCPUs (Intel Xeon).", "HSE06 band edges of BaTiO₃, at listed points and over the zone, in our DFT code (5 atoms): 9 s on 16 vCPUs (AMD EPYC).", "HSE06 band edges of Cu₃VSe₄, at listed points and over the zone, in our DFT code (8 atoms): 19 s on 16 vCPUs (AMD EPYC)."]}